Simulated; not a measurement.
{"material": "Pnma MoO₃(100) on R-3m La₂GeI₂(0001)", "family": "junctions of semiconductors and insulators", "design": {"substrate": "La2GeI2", "film": "MoO3", "fit": 1}, "method": "One abrupt interface between two stoichiometric slabs in vacuum, at 0 K, with the film strained to the substrate. Each crystal was relaxed beforehand in r²SCAN+rVV10 in VASP. The learned potential PET-MAD ranked its faces and endings, and with D3 chose the arrangement, and but for a ferromagnet set the film's thinning and inner displacements and each slab's far face, which DFT holds as they are. r²SCAN+rVV10 in our DFT code (PAW, 480 eV, dipole correction) relaxed up to 6 Å on each side of the interface, and the same atoms of each slab alone, for up to three pairs of endings. The values are those of the pair with the highest work of separation less what its two cuts cost in the potential. Band edges are those of the unstrained bulk crystals in HSE06, plus any spin–orbit shift from r²SCAN in VASP, lined up by the atoms' potentials in each slab's middle, and followed to the interface along any field there.", "check_against_measurements": {"summary": "The valence offsets were compared with published measurements on 103 pairs, whatever face was measured, and the conduction offsets on 40, many of them derived from measured gaps. They were 0.91 and 0.93 eV off (root mean square). Half of the valence offsets were within 0.38 eV, but 19 missed by over 1 eV, and the worst by 3.9 eV. Sorted afterwards, those with a face that is said to be made neutral by a partly filled plane, or with a warning of a field, did no better than predicting no change, and those with a gap of over 6 eV were about 1.2 eV off. The work and the dipole are unchecked. About a fifth of the library was added after this comparison: most of its magnets, ordered alloys and semimetals, every crystal of over 24 atoms, and those with Pr, Nd or a noble gas.", "properties": {"valence offset": {"bar": "missed, with a mean error in a change of 0.92 eV, against a bar of 0.35 and 1.76 for predicting no change", "least_change_taken_as_resolved": "0.95 eV"}, "conduction offset": {"bar": "missed, with a mean error in a change of 0.70 eV, against a bar of 0.35 and 1.42 for predicting no change", "least_change_taken_as_resolved": "0.95 eV"}}}, "known_limit": "Our DFT code often warns that a k-mesh, which is shifted off Γ, lacks the crystal's symmetry. For 107 bulk crystals with that warning, the HSE06 gaps were within 0.1 eV of VASP's. Its effect on the slabs is untested.", "warnings": ["Nothing tests whether the two crystals would react, or whether this interface could be grown. Other faces, endings or oxygen contents can give very different values."], "substrate": {"formula": "La2GeI2", "space_group": "R-3m", "lattice_lengths_A": [4.477, 4.477, 32.445], "face": "(0001)", "cells_in_the_ending": 1, "outer_planes_before_relaxing": "I, La at 2.1 Å", "hse06_gap_eV": 0.64, "spin_orbit_coupling_included": true, "bare_ionisation_energy_eV": 5.1, "bare_electron_affinity_eV": 4.47}, "film": {"formula": "MoO3", "space_group": "Pnma", "lattice_lengths_A": [13.616, 3.687, 3.901], "face": "(100)", "cells_in_the_ending": 1, "outer_planes_before_relaxing": "O, MoO at 1.8 Å, O at 2.2 Å", "hse06_gap_eV": 3.2, "spin_orbit_coupling_included": true, "bare_ionisation_energy_eV": 9.53, "bare_electron_affinity_eV": 6.33}, "fit": "6 cells of MoO₃(100) on 5 of La₂GeI₂(0001), with [001] along [10-10], in 86.8 Å² and 219 atoms; the film is strained by +1.2% and −0.6% in the plane and −0.5% along its normal", "values": {"valence_offset_eV": -2.7, "conduction_offset_eV": -0.13, "work_of_separation_J_per_m2": 0.24, "shortest_distance_across_A": 3.25, "interface_dipole_eV": 1.73, "alignment": "between types I and II, as the two conduction edges are nearly level"}, "standard_errors": {}, "definitions": {"valence_offset_eV": "The film's valence edge less the substrate's.", "conduction_offset_eV": "The film's conduction edge less the substrate's.", "work_of_separation_J_per_m2": "The energy to part the interface into two relaxed slabs, with the film still strained.", "shortest_distance_across_A": "The shortest distance between an atom of the substrate and one of the film.", "interface_dipole_eV": "How far joining raises the film's levels against the substrate's, from where a common vacuum level puts them."}, "search": ["the learned potential PET-MAD, with D3's dispersion, relaxed 32 placings, and has a work of separation of 0.32 J/m² for this one", "La₂GeI₂ ends, before relaxing and in one cell of its face, in I, La at 2.1 Å", "MoO₃ ends, before relaxing and in one cell of its face, in O, MoO at 1.8 Å, O at 2.2 Å"], "other_endings": [], "bonding": "shortest distance across 3.25 Å (O–I, the film's atom first); contacts within 1.17 times their covalent radii and 0.7 Å of both atoms' shortest: none", "structure": {"cell_A": [[0.0, 7.755, 0.0], [-11.193, -3.877, 0.0], [0.0, 0.0, 64.8]], "symbols": "I La Ge La I I La Ge La I I La Ge La I I La Ge La I I La Ge La I I La Ge La I I La Ge La I I La Ge La I I La Ge La I I La Ge La I I La Ge La I I La Ge La I I La Ge La I I La Ge La I I La Ge La I O Mo O O O O Mo O O Mo O O O O Mo O O Mo O O O O Mo O O Mo O O O O Mo O O Mo O O O O Mo O O Mo O O O O Mo O O Mo O O O O Mo O O Mo O O O O Mo O O Mo O O O O Mo O O Mo O O O O Mo O O Mo O O O O Mo O O Mo O O O O Mo O O Mo O O O O Mo O O Mo O O O O Mo O O Mo O O O O Mo O O Mo O O O O Mo O O Mo O O O O Mo O O Mo O O O O Mo O", "substrate_atoms": 75, "positions_from_the_learned_potential_A": [[-6.72, 3.88, 6.73], [-6.72, 1.29, 8.8], [-8.96, 2.59, 10.47], [-6.72, 3.88, 12.16], [-6.72, 1.29, 14.22], [-8.95, 2.58, 17.56], [-8.95, 0.0, 19.63], [-6.72, 1.29, 21.3], [-8.95, 2.58, 22.98], [-8.95, 0.0, 25.04], [-6.72, 1.29, 28.38], [-8.95, 2.58, 30.44], [-8.96, 0.0, 32.1], [-6.72, 1.3, 33.83], [-8.97, 2.6, 35.83], [-2.24, 3.88, 6.73], [-2.24, 1.29, 8.8], [-4.48, 2.59, 10.47], [-2.24, 3.88, 12.16], [-2.24, 1.29, 14.22], [-4.48, 2.58, 17.56], [-4.48, 0.0, 19.63], [-2.24, 1.29, 21.3], [-4.48, 2.58, 22.98], [-4.48, 0.0, 25.04], [-2.24, 1.29, 28.38], [-4.48, 2.58, 30.44], [-4.48, 0.01, 32.1], [-2.25, 1.29, 33.84], [-4.52, 2.61, 35.81], [-4.48, 0.01, 6.73], [-4.48, 5.17, 8.8], [-6.72, -1.29, 10.47], [-4.48, -0.0, 12.16], [-4.48, 5.17, 14.22], [-6.72, -1.29, 17.56], [-6.72, 3.88, 19.63], [-4.48, 5.17, 21.3], [-6.72, -1.29, 22.98], [-6.72, 3.88, 25.04], [-4.48, 5.17, 28.38], [-6.72, -1.29, 30.44], [-6.72, 3.88, 32.09], [-4.46, 5.18, 33.83], [-6.69, -1.28, 35.8], [-8.96, 0.01, 6.73], [-8.96, -2.58, 8.8], [-0.0, 2.59, 10.47], [-8.95, -0.0, 12.16], [-8.95, -2.58, 14.22], [-0.0, 2.58, 17.56], [-11.19, -3.88, 19.63], [-8.95, -2.58, 21.3], [-0.0, 2.58, 22.98], [-11.19, -3.88, 25.04], [-8.95, -2.58, 28.38], [-11.19, -1.29, 30.44], [-0.0, 0.01, 32.09], [-8.95, -2.58, 33.84], [-0.01, 2.6, 35.8], [-0.0, 0.01, 6.73], [-0.0, 5.17, 8.8], [-2.24, 6.47, 10.47], [-0.0, 7.75, 12.16], [-11.19, 1.29, 14.22], [-2.24, 6.46, 17.56], [-2.24, 3.88, 19.63], [-11.19, 1.29, 21.3], [-2.24, 6.46, 22.98], [-2.24, 3.88, 25.04], [-0.0, 5.17, 28.38], [-2.24, 6.46, 30.44], [-2.24, 3.88, 32.1], [-11.18, 1.3, 33.83], [-2.21, 6.46, 35.82], [-9.07, 0.96, 58.07], [-9.07, 1.12, 56.41], [-9.07, 2.86, 56.19], [-10.94, 0.85, 55.89], [-9.07, -3.02, 54.05], [-10.94, 2.73, 53.77], [-10.93, -3.29, 53.54], [-10.93, -3.14, 51.88], [-9.07, 2.67, 51.29], [-9.06, 2.52, 49.62], [-9.06, -3.09, 49.39], [-10.93, 2.79, 49.11], [-9.07, 2.81, 47.28], [-10.94, 0.94, 47.0], [-10.93, 3.08, 46.77], [-10.93, 2.92, 45.1], [-9.07, 0.98, 44.52], [-9.07, 1.1, 42.86], [-9.07, 2.84, 42.61], [-10.94, 0.83, 42.31], [-9.08, -3.05, 40.49], [-10.94, 2.7, 40.27], [-10.94, -3.34, 39.97], [-10.84, -3.28, 38.29], [-9.07, -2.91, 58.07], [-9.07, -2.75, 56.41], [-9.07, -1.02, 56.19], [-10.94, -3.03, 55.89], [-9.07, 0.86, 54.05], [-10.94, -1.14, 53.77], [-10.93, 0.59, 53.54], [-10.93, 0.74, 51.88], [-9.07, -1.2, 51.29], [-9.06, -1.36, 49.62], [-9.06, 0.78, 49.39], [-10.93, -1.09, 49.11], [-9.07, -1.07, 47.28], [-10.94, -2.94, 47.0], [-10.93, -0.8, 46.77], [-10.93, -0.96, 45.1], [-9.07, -2.9, 44.52], [-9.08, -2.77, 42.86], [-9.07, -1.03, 42.62], [-10.94, -3.02, 42.31], [-9.09, 0.81, 40.5], [-10.94, -1.18, 40.1], [-10.95, 0.57, 39.99], [-10.94, 0.84, 38.33], [-1.61, 4.84, 58.07], [-1.61, 5.0, 56.41], [-1.61, 6.74, 56.19], [-3.47, 4.73, 55.89], [-1.61, 0.86, 54.05], [-3.48, -1.14, 53.77], [-3.47, 0.59, 53.54], [-3.47, 0.74, 51.88], [-1.61, 6.55, 51.29], [-1.6, 6.4, 49.62], [-1.6, 0.78, 49.39], [-3.47, -1.09, 49.11], [-1.61, 6.69, 47.28], [-3.47, 4.81, 47.0], [-3.47, -0.8, 46.77], [-3.47, -0.96, 45.1], [-1.61, 4.86, 44.52], [-1.62, 4.99, 42.86], [-1.61, 6.72, 42.58], [-3.49, 4.72, 42.3], [-1.62, 0.83, 40.36], [-3.48, -1.17, 40.14], [-3.48, 0.55, 39.85], [-3.44, 0.67, 38.17], [-1.61, 0.96, 58.07], [-1.61, 1.12, 56.41], [-1.61, 2.86, 56.19], [-3.47, 0.85, 55.89], [-1.61, 4.73, 54.05], [-3.48, 2.73, 53.77], [-3.47, 4.47, 53.54], [-3.47, 4.62, 51.88], [-1.61, 2.67, 51.29], [-1.6, 2.52, 49.62], [-1.6, 4.66, 49.39], [-3.47, 2.79, 49.11], [-1.61, 2.81, 47.28], [-3.47, 0.94, 47.0], [-3.47, 3.08, 46.77], [-3.47, 2.92, 45.1], [-1.61, 0.98, 44.52], [-1.61, 1.12, 42.87], [-1.62, 2.85, 42.62], [-3.48, 0.85, 42.32], [-1.63, 4.69, 40.48], [-3.49, 2.69, 40.13], [-3.5, 4.43, 39.98], [-3.5, 4.63, 38.31], [-5.34, 4.84, 58.07], [-5.34, 5.0, 56.41], [-5.34, -1.02, 56.19], [-7.21, 4.73, 55.89], [-5.34, 0.86, 54.05], [-7.21, -1.14, 53.77], [-7.2, 0.59, 53.54], [-7.2, 0.74, 51.88], [-5.34, -1.2, 51.29], [-5.33, -1.36, 49.62], [-5.33, 0.78, 49.39], [-7.2, -1.09, 49.11], [-5.34, -1.07, 47.28], [-7.21, 4.81, 47.0], [-7.2, -0.8, 46.77], [-7.2, -0.96, 45.1], [-5.34, 4.86, 44.52], [-5.35, 4.99, 42.86], [-5.33, -1.04, 42.59], [-7.21, 4.73, 42.32], [-5.35, 0.81, 40.3], [-7.22, -1.17, 40.11], [-7.24, 0.56, 39.93], [-7.31, 0.79, 38.27], [-5.34, 0.96, 58.07], [-5.34, 1.12, 56.41], [-5.34, 2.86, 56.19], [-7.21, 0.85, 55.89], [-5.34, 4.73, 54.05], [-7.21, 2.73, 53.77], [-7.2, 4.47, 53.54], [-7.2, 4.62, 51.88], [-5.34, 2.67, 51.29], [-5.33, 2.52, 49.62], [-5.33, 4.66, 49.39], [-7.2, 2.79, 49.11], [-5.34, 2.81, 47.28], [-7.21, 0.94, 47.0], [-7.2, 3.08, 46.77], [-7.2, 2.92, 45.1], [-5.34, 0.98, 44.52], [-5.33, 1.11, 42.87], [-5.34, 2.85, 42.6], [-7.19, 0.85, 42.31], [-5.35, 4.71, 40.47], [-7.23, 2.69, 40.23], [-7.23, 4.42, 40.0], [-7.26, 4.54, 38.33]], "relaxed_positions_A": [[-6.72, 3.88, 6.73], [-6.72, 1.29, 8.8], [-8.96, 2.59, 10.47], [-6.72, 3.88, 12.16], [-6.72, 1.29, 14.22], [-8.95, 2.58, 17.56], [-8.95, 0.0, 19.63], [-6.72, 1.29, 21.3], [-8.95, 2.58, 22.98], [-8.95, 0.0, 25.04], [-6.72, 1.29, 28.38], [-8.95, 2.58, 30.44], [-8.96, 0.0, 32.11], [-6.73, 1.31, 33.83], [-8.97, 2.6, 35.85], [-2.24, 3.88, 6.73], [-2.24, 1.29, 8.8], [-4.48, 2.59, 10.47], [-2.24, 3.88, 12.16], [-2.24, 1.29, 14.22], [-4.48, 2.58, 17.56], [-4.48, 0.0, 19.63], [-2.24, 1.29, 21.3], [-4.48, 2.58, 22.98], [-4.48, 0.0, 25.04], [-2.24, 1.29, 28.38], [-4.48, 2.58, 30.44], [-4.48, 0.01, 32.11], [-2.25, 1.3, 33.83], [-4.52, 2.6, 35.82], [-4.48, 0.01, 6.73], [-4.48, 5.17, 8.8], [-6.72, -1.29, 10.47], [-4.48, 0.0, 12.16], [-4.48, 5.17, 14.22], [-6.72, -1.29, 17.56], [-6.72, 3.88, 19.63], [-4.48, 5.17, 21.3], [-6.72, -1.29, 22.98], [-6.72, 3.88, 25.04], [-4.48, 5.17, 28.38], [-6.72, -1.29, 30.44], [-6.72, 3.88, 32.11], [-4.47, 5.18, 33.83], [-6.69, -1.27, 35.8], [-8.96, 0.01, 6.73], [-8.96, -2.58, 8.8], [-0.0, 2.59, 10.47], [-8.95, 0.0, 12.16], [-8.95, -2.58, 14.22], [0.0, 2.58, 17.56], [-11.19, -3.88, 19.63], [-8.95, -2.58, 21.3], [0.0, 2.58, 22.98], [-11.19, -3.88, 25.04], [-8.95, -2.58, 28.38], [-11.19, -1.29, 30.44], [-0.0, 0.01, 32.11], [-8.95, -2.58, 33.83], [-0.01, 2.6, 35.8], [-0.0, 0.01, 6.73], [-0.0, 5.17, 8.8], [-2.24, 6.47, 10.47], [0.0, 7.75, 12.16], [-11.19, 1.29, 14.22], [-2.24, 6.46, 17.56], [-2.24, 3.88, 19.63], [-11.19, 1.29, 21.3], [-2.24, 6.46, 22.98], [-2.24, 3.88, 25.04], [0.0, 5.17, 28.38], [-2.24, 6.46, 30.44], [-2.24, 3.88, 32.11], [-11.19, 1.31, 33.82], [-2.2, 6.48, 35.83], [-9.08, 0.92, 58.06], [-9.08, 1.08, 56.4], [-9.08, 2.82, 56.18], [-10.95, 0.81, 55.88], [-9.08, -3.06, 54.04], [-10.95, 2.69, 53.76], [-10.94, -3.33, 53.53], [-10.94, -3.18, 51.86], [-9.08, 2.64, 51.28], [-9.07, 2.48, 49.61], [-9.07, -3.13, 49.38], [-10.94, 2.75, 49.1], [-9.08, 2.77, 47.27], [-10.95, 0.9, 46.99], [-10.94, 3.04, 46.76], [-10.94, 2.88, 45.09], [-9.08, 0.94, 44.51], [-9.08, 1.09, 42.85], [-9.08, 2.83, 42.62], [-10.94, 0.82, 42.33], [-9.08, -3.07, 40.49], [-10.94, 2.68, 40.29], [-10.94, -3.34, 40.0], [-10.95, -3.3, 38.32], [-9.08, -2.95, 58.06], [-9.08, -2.79, 56.4], [-9.08, -1.06, 56.18], [-10.95, -3.07, 55.88], [-9.08, 0.82, 54.04], [-10.95, -1.18, 53.76], [-10.94, 0.55, 53.53], [-10.94, 0.7, 51.86], [-9.08, -1.24, 51.28], [-9.07, -1.4, 49.61], [-9.07, 0.74, 49.38], [-10.94, -1.13, 49.1], [-9.08, -1.11, 47.27], [-10.95, -2.98, 46.99], [-10.94, -0.84, 46.76], [-10.94, -0.99, 45.09], [-9.08, -2.94, 44.51], [-9.08, -2.78, 42.85], [-9.08, -1.04, 42.62], [-10.94, -3.03, 42.33], [-9.08, 0.79, 40.5], [-10.95, -1.2, 40.1], [-10.95, 0.56, 40.0], [-10.95, 0.83, 38.34], [-1.62, 4.8, 58.06], [-1.62, 4.96, 56.4], [-1.62, 6.7, 56.18], [-3.48, 4.69, 55.88], [-1.62, 0.82, 54.04], [-3.49, -1.18, 53.76], [-3.48, 0.55, 53.53], [-3.48, 0.7, 51.86], [-1.62, 6.51, 51.28], [-1.61, 6.36, 49.61], [-1.61, 0.74, 49.38], [-3.48, -1.13, 49.1], [-1.62, 6.65, 47.27], [-3.48, 4.77, 46.99], [-3.48, -0.84, 46.76], [-3.48, -0.99, 45.09], [-1.62, 4.82, 44.51], [-1.62, 4.97, 42.85], [-1.61, 6.71, 42.62], [-3.48, 4.71, 42.33], [-1.61, 0.81, 40.5], [-3.48, -1.19, 40.22], [-3.48, 0.55, 40.0], [-3.46, 0.69, 38.33], [-1.62, 0.92, 58.06], [-1.62, 1.08, 56.4], [-1.62, 2.82, 56.18], [-3.48, 0.81, 55.88], [-1.62, 4.69, 54.04], [-3.49, 2.69, 53.76], [-3.48, 4.43, 53.53], [-3.48, 4.58, 51.86], [-1.62, 2.64, 51.28], [-1.61, 2.48, 49.61], [-1.61, 4.62, 49.38], [-3.48, 2.75, 49.1], [-1.62, 2.77, 47.27], [-3.48, 0.9, 46.99], [-3.48, 3.04, 46.76], [-3.48, 2.88, 45.09], [-1.62, 0.94, 44.51], [-1.62, 1.1, 42.85], [-1.62, 2.83, 42.62], [-3.48, 0.84, 42.33], [-1.62, 4.67, 40.51], [-3.49, 2.68, 40.19], [-3.49, 4.43, 40.0], [-3.49, 4.61, 38.33], [-5.35, 4.8, 58.06], [-5.35, 4.96, 56.4], [-5.35, -1.06, 56.18], [-7.21, 4.69, 55.88], [-5.35, 0.82, 54.04], [-7.22, -1.18, 53.76], [-7.21, 0.55, 53.53], [-7.21, 0.7, 51.86], [-5.35, -1.24, 51.28], [-5.34, -1.4, 49.61], [-5.34, 0.74, 49.38], [-7.21, -1.13, 49.1], [-5.35, -1.11, 47.27], [-7.21, 4.77, 46.99], [-7.21, -0.84, 46.76], [-7.21, -0.99, 45.09], [-5.35, 4.82, 44.51], [-5.35, 4.97, 42.85], [-5.34, -1.04, 42.62], [-7.21, 4.72, 42.33], [-5.35, 0.79, 40.5], [-7.21, -1.2, 40.12], [-7.21, 0.56, 39.99], [-7.21, 0.81, 38.34], [-5.35, 0.92, 58.06], [-5.35, 1.08, 56.4], [-5.35, 2.82, 56.18], [-7.21, 0.81, 55.88], [-5.35, 4.69, 54.04], [-7.22, 2.69, 53.76], [-7.21, 4.43, 53.53], [-7.21, 4.58, 51.86], [-5.35, 2.64, 51.28], [-5.34, 2.48, 49.61], [-5.34, 4.62, 49.38], [-7.21, 2.75, 49.1], [-5.35, 2.77, 47.27], [-7.21, 0.9, 46.99], [-7.21, 3.04, 46.76], [-7.21, 2.88, 45.09], [-5.35, 0.94, 44.51], [-5.35, 1.09, 42.85], [-5.35, 2.83, 42.62], [-7.21, 0.82, 42.32], [-5.35, 4.68, 40.5], [-7.22, 2.68, 40.27], [-7.22, 4.42, 39.99], [-7.22, 4.48, 38.32]], "largest_force_eV_per_A": 0.064}, "run_times": ["structure search with the learned potential PET-MAD and D3 (219 atoms): 489 s on 16 vCPUs (AMD EPYC).", "r²SCAN+rVV10 potentials and edges of a bulk crystal in our DFT code, 2 runs (5 to 16 atoms): 5 to 6 s each on 16 vCPUs (AMD EPYC).", "HSE06 band edges of a bulk crystal in our DFT code, 2 runs (5 to 16 atoms): 9 to 13 s each on 16 vCPUs (AMD EPYC, Intel Xeon).", "r²SCAN+rVV10 relaxation of a slab in our DFT code, 3 runs (75 to 219 atoms): 64 to 743 s each on 16 vCPUs (AMD EPYC, Intel Xeon).", "r²SCAN+rVV10 single point of a slab in our DFT code, 3 runs (75 to 219 atoms): 80 to 443 s each on 16 vCPUs (AMD EPYC, Intel Xeon)."]}